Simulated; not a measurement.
{"material": "P4/mbm Nb₃Si₂(100) on I-4 ZnAl₂Se₄(001)", "family": "metals on semiconductors and insulators", "design": {"substrate": "ZnAl2Se4", "film": "Nb3Si2", "fit": 1}, "method": "One abrupt interface between two stoichiometric slabs in vacuum, at 0 K, with the film strained to the substrate. Indices are on the axes of each space group's standard setting. Each crystal was relaxed beforehand in r²SCAN+rVV10 in VASP. The learned potential PET-MAD ranked its faces and endings, and with D3 chose the arrangement, and but for magnetic metals and some other magnets set the film's thinning and inner displacements and each slab's far face, which DFT holds as they are. r²SCAN+rVV10 in our DFT code (PAW, 480 eV, dipole correction) relaxed up to 6 Å on each side of the interface, and the same atoms of each slab alone, for up to three pairs of endings. The values are those of the pair with the highest work of separation less the cost of its two cuts, which is the potential's less what the bare slabs gain in DFT. Band edges are those of the unstrained bulk crystals in HSE06, plus any spin–orbit shift from r²SCAN in VASP, lined up by the atoms' potentials in each slab's middle, and followed to the interface along any field there.", "check_against_measurements": {"summary": "The barriers were compared with published measurements on 249 pairs, whatever face was measured and with a pair's two barriers related by its measured gap, and were 0.45 eV off for electrons and 0.53 for holes (root mean square), with the largest misses on wide gaps. Their differences between two substrates under one metal beat predicting none, though for electrons only narrowly without the gaps of over 5 eV, but those between two metals on one substrate didn't: they were 0.44 eV off against 0.38, though 70% of those measured at 0.2 eV or more had the right sign. The works were compared with those of 62 pairs, mostly from liquid drops on ceramics or glass and then raised by 28% (the median by which the solid metals' calculated surface energies exceed their liquids' measured surface tensions), and were 0.76 J/m² too high on average, most of all on nitrides, SiC and diamond, and their differences were worse than predicting none (1.04 against 0.54 J/m²). The dipole is unchecked. Where two metals' barriers were calculated to differ by 0.65 eV or more, the measured difference was typically a third of that, so a ranking of metals is the calculation's, and may not hold in real contacts. The 25 electron barriers that were calculated at 0.6 eV or less, with 1.5 eV or more for holes, were 0.5 eV too low on average. About a fifth of the library was added after this comparison: most of its magnets, ordered alloys and semimetals, every crystal of over 24 atoms, and those with Pr, Nd or a noble gas. Eleven electron barriers with those metals, seven of them Cr's, were then 0.77 eV off, or 0.43 without Cr on BN, which was 2.2 eV too low. Three more were stopped unfinished.", "properties": {"electron barrier": {"bar": "missed, with an error in a change of substrate of 0.63 eV, against a bar of 0.40 and 1.31 for predicting no change", "least_change_taken_as_resolved": "0.65 eV"}, "hole barrier": {"bar": "missed, with an error in a change of substrate of 0.80 eV, against a bar of 0.40 and 1.71 for predicting no change", "least_change_taken_as_resolved": "0.8 eV"}}, "failed": {"a barrier's change between two metals on one substrate": "an error of 0.44 eV, against a bar of 0.40 and 0.38 for predicting no change", "work of separation": "an error in a change of 1.04 J/m², against a bar of 0.45 and 0.54 for predicting no change"}}, "known_limit": "Against measurements of liquid metals on crystals with a gap, this method's works of separation did worse than predicting no change. They are those of ideal, clean faces, and can be many times the measured ones, above all on diamond, SiC and nitrides. Our DFT code often warns that a k-mesh, which is shifted off Γ, lacks the crystal's symmetry. For 107 bulk crystals with that warning, the HSE06 gaps were within 0.1 eV of VASP's. Its effect on the slabs is untested.", "warnings": ["Nothing tests how far the two crystals would react in time, or whether this interface could be grown. Other faces, endings or oxygen contents can give very different values."], "caution": "Some of these results are doubtful; see the notes after them.", "substrate": {"formula": "ZnAl2Se4", "space_group": "I-4", "lattice_lengths_A": [5.543, 5.543, 10.852], "face": "(001)", "cells_in_the_ending": 2, "outer_planes_before_relaxing": "Al, Se₄ at 1.3 Å, Zn₂Al₂ at 2.7 Å", "on_the_relaxed_bare_face": "each element's outermost atom lies at a depth of 0.0 Å for Se, 0.6 Å for Al and 0.9 Å for Zn", "hse06_gap_eV": 3.23, "r2scan_rvv10_gap_without_spin_orbit_coupling_eV": 2.89, "spin_orbit_coupling_included": true, "bare_ionisation_energy_eV": 6.87, "bare_electron_affinity_eV": 3.64}, "film": {"formula": "Nb3Si2", "space_group": "P4/mbm", "lattice_lengths_A": [6.72, 6.72, 3.497], "face": "(100)", "cells_in_the_ending": 1, "outer_planes_before_relaxing": "Nb, NbSi at 1.0 Å, NbSi at 2.4 Å", "on_the_relaxed_bare_face": "each element's outermost atom lies at a depth of 0.0 Å for Nb and 0.5 Å for Si", "note": "The lattice lengths are the unstrained crystal's, and the bare levels the strained film's.", "bare_work_function_eV": 3.45}, "fit": "5 cells of Nb₃Si₂(100) on 4 of ZnAl₂Se₄(001), with [01-1] along [110], in 122.9 Å² and 212 atoms; the film is strained by +4.3% and +0.2% in the plane and −1.4% along its normal", "values": {"electron_barrier_eV": 1.24, "hole_barrier_eV": 1.99, "work_of_separation_J_per_m2": 1.76, "shortest_distance_across_A": 2.49, "interface_dipole_eV": -1.43}, "standard_errors": {}, "definitions": {"electron_barrier_eV": "The substrate's conduction edge less the Fermi level.", "hole_barrier_eV": "The Fermi level less the substrate's valence edge.", "work_of_separation_J_per_m2": "The energy to part the interface into two relaxed slabs, with the film still strained.", "shortest_distance_across_A": "The shortest distance between an atom of the substrate and one of the film.", "interface_dipole_eV": "How far joining raises the film's levels against the substrate's, from where a common vacuum level puts them."}, "search": ["the learned potential PET-MAD, with D3's dispersion, relaxed 48 placings of 3 pairs of endings, and has a work of separation of 1.83 J/m² for this one", "ZnAl₂Se₄(001) is made neutral by a partly filled outer plane, and ends, before relaxing and in 2 cells of its face, in Al, Se₄ at 1.3 Å, Zn₂Al₂ at 2.7 Å", "Nb₃Si₂ ends, before relaxing and in one cell of its face, in Nb, NbSi at 1.0 Å, NbSi at 2.4 Å"], "other_endings": ["in the same DFT with Nb₃Si₂ ending in NbSi, Nb at 1.2 Å, NbSi at 2.2 Å, which ranks 0.38 J/m² behind: electron barrier 1.31 eV, hole barrier 1.92 eV, dipole −0.55 eV and work of separation 1.61 J/m², with a bare work function of 4.41 eV for Nb₃Si₂ and Si–Al nearest across (its joined cell's furthest atom, of Al, moved 1.82 Å; less sure, for a field in a slab, states deep in a bare slab's gap, a rearranged joined cell, a rearranged bare slab and the start of a reaction or of mixing)", "in the same DFT with Nb₃Si₂ ending in NbSi, NbSi at 1.5 Å, Nb at 2.5 Å, which ranks 0.91 J/m² behind: electron barrier 1.39 eV, hole barrier 1.84 eV, dipole −0.59 eV and work of separation 0.84 J/m², with a bare work function of 4.45 eV for Nb₃Si₂ and Si–Al nearest across (its joined cell's furthest atom, of Al, moved 0.83 Å; less sure, for a field in a slab, states deep in a bare slab's gap and a rearranged bare slab)"], "bonding": "shortest distance across 2.49 Å (Si–Al, the film's atom first); contacts within 1.17 times their covalent radii and 0.7 Å of both atoms' shortest: Si–Al 2.4 per nm² at 2.49–2.58 Å, Nb–Se 9.0 per nm² at 2.52–3.27 Å, Nb–Al 4.9 per nm² at 2.67–2.96 Å", "structure": {"cell_A": [[5.543, 5.543, 0.0], [-11.086, 11.086, 0.0], [0.0, 0.0, 48.0]], "symbols": "Al Se Se Se Se Zn Al Zn Al Se Se Se Se Al Al Se Se Se Se Zn Al Zn Al Se Se Se Se Al Al Se Se Se Se Zn Al Zn Al Se Se Se Se Al Al Se Se Se Se Zn Al Zn Al Se Se Se Se Al Al Se Se Se Se Zn Al Zn Al Se Se Se Se Al Al Se Se Se Se Zn Al Zn Al Se Se Se Se Al Al Se Se Se Se Zn Al Zn Al Se Se Se Se Al Al Se Se Se Se Zn Al Zn Al Se Se Se Se Al Si Nb Nb Si Nb Si Nb Nb Si Nb Si Nb Nb Si Nb Si Nb Nb Si Nb Si Nb Nb Si Nb Si Nb Nb Si Nb Si Nb Nb Si Nb Si Nb Nb Si Nb Si Nb Nb Si Nb Si Nb Nb Si Nb Si Nb Nb Si Nb Si Nb Nb Si Nb Si Nb Nb Si Nb Si Nb Nb Si Nb Si Nb Nb Si Nb Si Nb Nb Si Nb Si Nb Nb Si Nb Si Nb Nb Si Nb Si Nb Nb Si Nb Si Nb Nb Si Nb", "substrate_atoms": 112, "positions_from_the_learned_potential_A": [[2.77, 5.55, 8.67], [-1.34, 9.72, 7.49], [-9.7, 12.4, 7.15], [-1.39, 4.23, 7.15], [1.33, 6.91, 7.49], [-8.33, 13.55, 8.64], [-5.26, 5.55, 8.68], [-2.77, 3.08, 8.64], [-0.29, 5.53, 8.68], [-4.07, 4.26, 10.32], [-1.29, 1.35, 10.1], [1.29, 4.2, 10.09], [-1.47, 6.83, 10.32], [-0.0, 2.77, 11.6], [-0.0, 8.31, 11.48], [-4.08, 6.91, 12.78], [4.08, 4.17, 12.78], [1.46, 6.91, 12.78], [-1.46, 4.17, 12.78], [-5.54, 5.54, 14.21], [2.77, 2.77, 14.21], [0.0, 5.54, 14.21], [-2.77, 2.77, 14.21], [-1.37, 7.0, 15.65], [1.37, 4.08, 15.65], [-1.37, 1.46, 15.65], [1.37, 9.63, 15.65], [2.77, 5.54, 16.93], [-2.77, 5.54, 16.93], [-1.31, 9.68, 18.2], [1.31, 1.4, 18.2], [-1.31, 4.14, 18.2], [1.31, 6.95, 18.2], [-2.77, 8.31, 19.64], [-5.54, 5.54, 19.64], [-2.77, 2.77, 19.64], [0.0, 5.54, 19.64], [-4.14, 4.23, 21.07], [4.14, 6.85, 21.07], [1.4, 4.23, 21.07], [-1.4, 6.85, 21.07], [-0.0, 2.77, 22.33], [0.02, 8.32, 22.35], [-4.16, 6.9, 23.67], [4.0, 4.17, 23.61], [1.62, 6.97, 23.59], [-1.28, 4.35, 23.61], [5.34, 5.56, 25.14], [-2.76, 8.39, 24.93], [0.36, 5.44, 25.13], [-2.67, 2.95, 24.92], [-1.06, 7.21, 26.08], [1.75, 4.1, 26.75], [-1.42, 1.79, 26.58], [-4.03, 4.36, 26.4], [-2.28, 5.94, 27.65], [-2.77, 11.09, 8.67], [-6.88, 15.27, 7.49], [-4.16, 6.86, 7.15], [-6.93, 9.77, 7.15], [-4.21, 12.45, 7.49], [-2.78, 8.0, 8.64], [-10.8, 11.09, 8.68], [-8.31, 8.63, 8.64], [-5.83, 11.08, 8.68], [-9.62, 9.8, 10.32], [-6.84, 6.89, 10.1], [-4.25, 9.74, 10.09], [-7.01, 12.37, 10.32], [-5.54, 8.31, 11.6], [-5.54, 13.86, 11.48], [-9.63, 12.45, 12.78], [-1.46, 9.72, 12.78], [-4.08, 12.45, 12.78], [-7.0, 9.72, 12.78], [-11.09, 11.09, 14.21], [-2.77, 8.31, 14.21], [-5.54, 11.09, 14.21], [-8.31, 8.31, 14.21], [-6.91, 12.55, 15.65], [-4.17, 9.63, 15.65], [-6.91, 7.0, 15.65], [-4.17, 15.17, 15.65], [-2.77, 11.09, 16.93], [-8.31, 11.09, 16.93], [-6.85, 15.23, 18.2], [-4.23, 6.95, 18.2], [-6.85, 9.68, 18.2], [-4.23, 12.49, 18.2], [2.77, 2.77, 19.64], [-11.09, 11.09, 19.64], [-8.31, 8.31, 19.64], [-5.54, 11.09, 19.64], [-9.68, 9.77, 21.07], [-1.4, 12.4, 21.07], [-4.14, 9.77, 21.07], [-6.95, 12.4, 21.07], [-5.57, 8.3, 22.32], [-5.55, 13.86, 22.35], [-9.76, 12.41, 23.71], [-1.43, 9.84, 23.57], [-4.03, 12.42, 23.57], [-7.08, 9.57, 23.66], [-0.19, 11.28, 25.14], [-8.33, 13.8, 25.06], [-5.39, 10.87, 24.83], [-2.83, 13.76, 25.19], [-7.02, 12.12, 26.1], [-4.19, 9.54, 26.42], [-1.68, 12.33, 26.93], [-4.61, 14.81, 26.47], [-9.52, 11.15, 27.8], [-5.26, 7.15, 40.85], [-3.02, 8.35, 40.29], [-4.04, 5.28, 39.48], [-4.15, 10.49, 39.28], [-4.99, 7.99, 38.33], [-0.27, 11.04, 37.55], [-2.57, 9.66, 37.16], [-3.7, 6.3, 36.2], [-4.69, 8.83, 35.89], [-0.55, 10.21, 35.05], [-5.28, 7.16, 34.21], [-2.95, 8.55, 33.88], [-4.08, 5.2, 32.94], [-4.15, 10.5, 32.55], [-4.99, 8.03, 31.78], [-0.28, 11.09, 30.91], [-2.59, 9.7, 30.51], [-3.68, 6.45, 29.85], [-4.72, 8.81, 29.19], [-0.29, 10.19, 28.5], [-1.94, 6.05, 40.85], [0.31, 7.24, 40.29], [-0.71, 4.17, 39.48], [-0.83, 9.38, 39.28], [-1.66, 6.88, 38.33], [-2.49, 4.39, 37.55], [0.75, 8.56, 37.16], [-0.38, 5.19, 36.2], [-1.37, 7.73, 35.89], [-2.77, 3.56, 35.05], [-1.95, 6.05, 34.21], [0.37, 7.45, 33.88], [-0.75, 4.1, 32.93], [-0.84, 9.38, 32.57], [-1.65, 6.89, 31.76], [-2.49, 4.4, 30.93], [0.74, 8.56, 30.57], [-0.39, 5.26, 29.75], [-1.36, 7.76, 29.26], [-2.69, 3.38, 28.49], [1.39, 4.94, 40.85], [3.63, 6.13, 40.29], [2.61, 3.06, 39.48], [2.5, 8.28, 39.28], [1.67, 5.78, 38.33], [0.84, 3.28, 37.55], [-1.47, 1.9, 37.16], [2.95, 4.08, 36.2], [1.96, 6.62, 35.89], [0.56, 2.45, 35.05], [1.37, 4.94, 34.21], [3.7, 6.34, 33.88], [2.58, 3.0, 32.91], [2.48, 8.25, 32.6], [1.65, 5.76, 31.75], [0.81, 3.27, 30.89], [-1.5, 1.88, 30.65], [2.89, 4.1, 29.66], [1.93, 6.59, 29.23], [0.44, 2.44, 28.43], [-6.37, 14.91, 40.85], [-9.67, 10.56, 40.29], [-5.15, 13.04, 39.48], [0.28, 1.62, 39.28], [-6.09, 15.75, 38.33], [-6.92, 13.26, 37.55], [-9.23, 11.88, 37.16], [-4.81, 14.06, 36.2], [5.28, 5.51, 35.89], [-7.2, 12.43, 35.05], [-6.39, 14.92, 34.21], [-9.6, 10.77, 33.88], [-5.16, 13.0, 32.89], [0.27, 1.61, 32.6], [-6.09, 15.76, 31.74], [-6.89, 13.34, 30.91], [-9.25, 11.87, 30.63], [-4.75, 14.25, 29.62], [5.1, 5.55, 29.22], [-7.35, 12.45, 28.56], [-3.05, 13.81, 40.85], [-6.35, 9.45, 40.29], [-1.82, 11.93, 39.48], [-7.48, 11.6, 39.28], [-8.31, 9.1, 38.33], [-3.6, 12.15, 37.55], [-5.9, 10.77, 37.16], [-7.03, 7.41, 36.2], [-8.02, 9.94, 35.89], [-3.88, 11.32, 35.05], [-3.06, 13.81, 34.21], [-6.28, 9.66, 33.88], [-1.85, 11.89, 32.89], [-7.47, 11.59, 32.56], [-8.31, 9.13, 31.72], [-3.58, 12.24, 30.83], [-5.87, 10.84, 30.52], [-6.97, 7.49, 29.63], [-7.9, 9.94, 29.21], [-3.65, 11.21, 28.45]], "relaxed_positions_A": [[2.77, 5.55, 8.67], [-1.34, 9.72, 7.49], [-9.7, 12.4, 7.15], [-1.39, 4.23, 7.15], [1.33, 6.91, 7.49], [-8.33, 13.55, 8.64], [-5.26, 5.55, 8.68], [-2.77, 3.08, 8.64], [-0.29, 5.53, 8.68], [-4.07, 4.26, 10.32], [-1.29, 1.35, 10.1], [1.29, 4.2, 10.09], [-1.47, 6.83, 10.32], [-0.0, 2.77, 11.6], [-0.0, 8.31, 11.48], [-4.08, 6.91, 12.78], [4.08, 4.17, 12.78], [1.46, 6.91, 12.78], [-1.46, 4.17, 12.78], [-5.54, 5.54, 14.21], [2.77, 2.77, 14.21], [0.0, 5.54, 14.21], [-2.77, 2.77, 14.21], [-1.37, 7.0, 15.65], [1.37, 4.08, 15.65], [-1.37, 1.46, 15.65], [1.37, 9.63, 15.65], [2.77, 5.54, 16.93], [-2.77, 5.54, 16.93], [-1.31, 9.68, 18.2], [1.31, 1.4, 18.2], [-1.31, 4.14, 18.2], [1.31, 6.95, 18.2], [-2.77, 8.31, 19.64], [-5.54, 5.54, 19.64], [-2.77, 2.77, 19.64], [0.0, 5.54, 19.64], [-4.14, 4.23, 21.07], [4.14, 6.85, 21.07], [1.4, 4.23, 21.07], [-1.4, 6.85, 21.07], [-0.0, 2.77, 22.36], [0.03, 8.32, 22.37], [-4.16, 6.89, 23.66], [3.95, 4.15, 23.59], [1.64, 6.99, 23.59], [-1.28, 4.36, 23.62], [5.29, 5.55, 25.12], [-2.77, 8.41, 24.93], [0.36, 5.49, 25.14], [-2.64, 2.94, 24.97], [-1.02, 7.31, 26.1], [1.69, 4.11, 26.72], [-1.47, 1.69, 26.6], [-3.93, 4.5, 26.35], [-2.07, 5.88, 27.66], [-2.77, 11.09, 8.67], [-6.88, 15.27, 7.49], [-4.16, 6.86, 7.15], [-6.93, 9.77, 7.15], [-4.21, 12.45, 7.49], [-2.78, 8.0, 8.64], [-10.8, 11.09, 8.68], [-8.31, 8.63, 8.64], [-5.83, 11.08, 8.68], [-9.62, 9.8, 10.32], [-6.84, 6.89, 10.1], [-4.25, 9.74, 10.09], [-7.01, 12.37, 10.32], [-5.54, 8.31, 11.6], [-5.54, 13.86, 11.48], [-9.63, 12.45, 12.78], [-1.46, 9.72, 12.78], [-4.08, 12.45, 12.78], [-7.0, 9.72, 12.78], [-11.09, 11.09, 14.21], [-2.77, 8.31, 14.21], [-5.54, 11.09, 14.21], [-8.31, 8.31, 14.21], [-6.91, 12.55, 15.65], [-4.17, 9.63, 15.65], [-6.91, 7.0, 15.65], [-4.17, 15.17, 15.65], [-2.77, 11.09, 16.93], [-8.31, 11.09, 16.93], [-6.85, 15.23, 18.2], [-4.23, 6.95, 18.2], [-6.85, 9.68, 18.2], [-4.23, 12.49, 18.2], [2.77, 2.77, 19.64], [-11.09, 11.09, 19.64], [-8.31, 8.31, 19.64], [-5.54, 11.09, 19.64], [-9.68, 9.77, 21.07], [-1.4, 12.4, 21.07], [-4.14, 9.77, 21.07], [-6.95, 12.4, 21.07], [-5.57, 8.31, 22.34], [-5.56, 13.88, 22.38], [-9.76, 12.38, 23.69], [-1.45, 9.85, 23.54], [-4.0, 12.45, 23.55], [-7.09, 9.6, 23.66], [-0.25, 11.31, 25.16], [-8.39, 13.79, 25.08], [-5.37, 10.91, 24.81], [-2.85, 13.79, 25.22], [-7.0, 12.18, 26.09], [-4.25, 9.5, 26.39], [-1.73, 12.34, 26.93], [-4.62, 14.85, 26.47], [-9.46, 11.2, 27.78], [-5.28, 7.11, 40.93], [-3.03, 8.3, 40.36], [-4.05, 5.23, 39.55], [-4.16, 10.45, 39.35], [-5.0, 7.95, 38.4], [-0.29, 11.0, 37.62], [-2.59, 9.62, 37.23], [-3.72, 6.26, 36.27], [-4.71, 8.79, 35.96], [-0.56, 10.17, 35.12], [-5.29, 7.11, 34.29], [-2.97, 8.51, 33.96], [-4.1, 5.16, 33.01], [-4.17, 10.46, 32.62], [-5.01, 8.0, 31.82], [-0.28, 11.06, 30.96], [-2.59, 9.71, 30.6], [-3.68, 6.4, 29.88], [-4.69, 8.78, 29.27], [-0.24, 10.09, 28.52], [-1.95, 6.0, 40.93], [0.29, 7.19, 40.36], [-0.73, 4.12, 39.55], [-0.84, 9.34, 39.35], [-1.67, 6.84, 38.4], [-2.5, 4.35, 37.62], [0.74, 8.51, 37.23], [-0.39, 5.15, 36.27], [-1.38, 7.68, 35.96], [-2.78, 3.52, 35.12], [-1.97, 6.0, 34.29], [0.36, 7.4, 33.96], [-0.77, 4.04, 33.0], [-0.85, 9.33, 32.63], [-1.66, 6.86, 31.81], [-2.51, 4.37, 30.98], [0.73, 8.55, 30.64], [-0.39, 5.22, 29.85], [-1.42, 7.77, 29.29], [-2.82, 3.43, 28.54], [1.37, 4.89, 40.93], [3.62, 6.08, 40.36], [2.6, 3.02, 39.55], [2.49, 8.23, 39.35], [1.65, 5.73, 38.4], [0.82, 3.24, 37.62], [-1.48, 1.86, 37.23], [2.93, 4.04, 36.27], [1.95, 6.57, 35.96], [0.54, 2.41, 35.12], [1.36, 4.89, 34.29], [3.69, 6.29, 33.96], [2.56, 2.94, 32.99], [2.47, 8.21, 32.65], [1.67, 5.73, 31.8], [0.82, 3.26, 30.96], [-1.5, 1.88, 30.68], [2.91, 4.12, 29.76], [1.88, 6.58, 29.27], [0.41, 2.43, 28.47], [-6.39, 14.87, 40.93], [-9.69, 10.52, 40.36], [-5.16, 12.99, 39.55], [0.27, 1.58, 39.35], [-6.11, 15.71, 38.4], [-6.94, 13.22, 37.62], [-9.24, 11.84, 37.23], [-4.83, 14.02, 36.27], [5.27, 5.47, 35.96], [-7.22, 12.39, 35.12], [-6.4, 14.87, 34.29], [-9.62, 10.73, 33.96], [-5.18, 12.94, 32.97], [0.26, 1.56, 32.64], [-6.09, 15.73, 31.78], [-6.91, 13.32, 30.98], [-9.23, 11.9, 30.66], [-4.77, 14.2, 29.73], [5.15, 5.54, 29.28], [-7.23, 12.42, 28.59], [-3.06, 13.76, 40.93], [-6.36, 9.41, 40.36], [-1.84, 11.88, 39.55], [-7.49, 11.56, 39.35], [-8.33, 9.06, 38.4], [-3.61, 12.11, 37.62], [-5.91, 10.73, 37.23], [-7.04, 7.37, 36.27], [-8.03, 9.9, 35.96], [-3.89, 11.28, 35.12], [-3.08, 13.76, 34.29], [-6.29, 9.62, 33.96], [-1.87, 11.83, 32.98], [-7.48, 11.54, 32.61], [-8.32, 9.08, 31.77], [-3.57, 12.2, 30.9], [-5.87, 10.83, 30.57], [-6.96, 7.45, 29.71], [-7.91, 9.92, 29.25], [-3.68, 11.09, 28.5]], "largest_force_eV_per_A": 0.069}, "notes_on_the_results": {"warnings": ["The slab of ZnAl₂Se₄ carries a field, by which its levels are put 0.19 eV higher at the interface than in its middle. The values are less sure for that.", "Alone, the slab of ZnAl₂Se₄ has states deep in its gap, as a face that isn't fully reconstructed does. Its bare levels, the dipole and the work may therefore be far from a real surface's, and so may the line-up where the crystals hardly bond.", "The crystals have begun to react or mix, and the values include that. These atoms have lost at least half of their shortest bonds to their own crystal, and are bonded to the other: 1 Al of ZnAl₂Se₄ (from Se to Si).", "Alone, the slab of ZnAl₂Se₄ has rearranged, moving an atom of Al by 3.3 Å. Its bare levels are that slab's, and the work is measured against it."]}, "run_times": ["structure search with the learned potential PET-MAD and D3 (212 atoms): 480 s on 16 vCPUs (AMD EPYC).", "r²SCAN+rVV10 potentials and edges of a bulk crystal in our DFT code (7 atoms): 7 s on 16 vCPUs (AMD EPYC).", "HSE06 band edges of a bulk crystal in our DFT code (7 atoms): 12 s on 16 vCPUs (AMD EPYC).", "r²SCAN+rVV10 relaxation of a slab in our DFT code, 7 runs (100 to 212 atoms): 95 to 2,442 s each on 16 vCPUs (Intel Xeon).", "r²SCAN+rVV10 single point of a slab in our DFT code, 7 runs (100 to 212 atoms): 34 to 1,459 s each on 16 vCPUs (Intel Xeon)."]}